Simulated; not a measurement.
{"material": "R3c BiAlO₃(11-20) on Fm-3m PbS(110)", "family": "junctions of semiconductors and insulators", "design": {"substrate": "PbS", "film": "BiAlO3", "fit": 1}, "method": "One abrupt interface between two stoichiometric slabs in vacuum, at 0 K, with the film strained to the substrate. Indices are on the axes of each space group's standard setting. Each crystal was relaxed beforehand in r²SCAN+rVV10 in VASP. The learned potential PET-MAD ranked its faces and endings, and with D3 chose the arrangement, and but for magnetic metals and some other magnets set the film's thinning and inner displacements and each slab's far face, which DFT holds as they are. r²SCAN+rVV10 in our DFT code (PAW, 480 eV, dipole correction) relaxed up to 6 Å on each side of the interface, and the same atoms of each slab alone, for up to three pairs of endings. The values are those of the pair with the highest work of separation less the cost of its two cuts, which is the potential's less what the bare slabs gain in DFT. Band edges are those of the unstrained bulk crystals in HSE06, plus any spin–orbit shift, lined up by the atoms' potentials in each slab's middle, and followed to the interface along any field there. The spin–orbit shifts of PbS and BiAlO₃ are HSE06's own, on that build. They're how far the whole zone's edges move, against the mean potential, when the coupling is turned on.", "check_against_measurements": {"summary": "The valence offsets were compared with published measurements on 103 pairs, whatever face was measured, and the conduction offsets on 40, many of them derived from measured gaps. They were 0.91 and 0.93 eV off (root mean square). Half of the valence offsets were within 0.38 eV, but 19 missed by over 1 eV, and the worst by 3.9 eV. Sorted afterwards, those with a face that is said to be made neutral by a partly filled plane, or with a warning of a field, did no better than predicting no change, and those with a gap of over 6 eV were about 1.2 eV off. The work and the dipole are unchecked. About a fifth of the library was added after this comparison: most of its magnets, ordered alloys and semimetals, every crystal of over 24 atoms, and those with Pr, Nd or a noble gas.", "properties": {"valence offset": {"bar": "missed, with a mean error in a change of 0.92 eV, against a bar of 0.35 and 1.76 for predicting no change", "least_change_taken_as_resolved": "0.95 eV"}, "conduction offset": {"bar": "missed, with a mean error in a change of 0.70 eV, against a bar of 0.35 and 1.42 for predicting no change", "least_change_taken_as_resolved": "0.95 eV"}}}, "known_limit": "Our DFT code often warns that a k-mesh, which is shifted off Γ, lacks the crystal's symmetry. For 107 bulk crystals with that warning, the HSE06 gaps were within 0.1 eV of VASP's. Its effect on the slabs is untested.", "warnings": ["Nothing tests how far the two crystals would react in time, or whether this interface could be grown. Other faces, endings or oxygen contents can give very different values."], "caution": "Some of these results are doubtful; see the notes after them.", "substrate": {"formula": "PbS", "space_group": "Fm-3m", "lattice_lengths_A": [5.944, 5.944, 5.944], "face": "(110)", "cells_in_the_ending": 1, "outer_planes_before_relaxing": "PbS, PbS at 2.1 Å", "on_the_relaxed_bare_face": "each element's outermost atom lies at a depth of 0.0 Å for Pb and 0.1 Å for S", "hse06_gap_eV": 0.3, "r2scan_rvv10_gap_without_spin_orbit_coupling_eV": 0.59, "spin_orbit_coupling_included": true, "bare_ionisation_energy_eV": 4.57, "bare_electron_affinity_eV": 4.26}, "film": {"formula": "BiAlO3", "space_group": "R3c", "lattice_lengths_A": [5.351, 5.351, 13.242], "face": "(11-20)", "cells_in_the_ending": 1, "outer_planes_before_relaxing": "O₂, Bi₂Al₂O at 1.4 Å, O at 1.7 Å, O₄ at 2.8 Å (the cut goes through a plane of O₄, and leaves it partly filled, with O₂)", "on_the_relaxed_bare_face": "each element's outermost atom lies at a depth of 0.0 Å for O, 0.9 Å for Bi and 1.2 Å for Al", "note": "The lattice lengths are the unstrained crystal's, and the bare levels the strained film's.", "hse06_gap_eV": 3.56, "r2scan_rvv10_gap_without_spin_orbit_coupling_eV": 3.33, "spin_orbit_coupling_included": true, "bare_ionisation_energy_eV": null, "bare_electron_affinity_eV": null}, "fit": "2 cells of BiAlO₃(11-20) on 3 of PbS(110), with [2-201] along [1-1-2], in 75.0 Å² and 206 atoms; the film is strained by −3.8% and −4.8% in the plane and +2.6% along its normal", "values": {"valence_offset_eV": null, "conduction_offset_eV": null, "work_of_separation_J_per_m2": null, "shortest_distance_across_A": 2.43, "interface_dipole_eV": null, "alignment": null}, "standard_errors": {"work_of_separation_J_per_m2": null, "valence_offset_eV": null, "conduction_offset_eV": null, "interface_dipole_eV": null, "shortest_distance_across_A": 0.05}, "definitions": {"valence_offset_eV": "The film's valence edge less the substrate's.", "conduction_offset_eV": "The film's conduction edge less the substrate's.", "work_of_separation_J_per_m2": "The energy to part the interface into two relaxed slabs, with the film still strained.", "shortest_distance_across_A": "The shortest distance between an atom of the substrate and one of the film.", "interface_dipole_eV": "How far joining raises the film's levels against the substrate's, from where a common vacuum level puts them.", "standard_errors": "Rough allowances for tied endings, a field in a slab, charge in r²SCAN's bands or a semimetal's gap on the k-mesh. They aren't statistical, and leave out the method's own error."}, "search": ["PbS ends, before relaxing and in one cell of its face, in PbS, PbS at 2.1 Å", "BiAlO₃ ends, before relaxing and in one cell of its face, in O₂, Bi₂Al₂O at 1.4 Å, O at 1.7 Å, O₄ at 2.8 Å (the cut goes through a plane of O₄, and leaves it partly filled, with O₂)"], "other_endings": null, "bonding": "shortest distance across 2.43 Å (O–Pb, the film's atom first); contacts within 1.17 times their covalent radii and 0.7 Å of both atoms' shortest: O–Pb 1.3 per nm² at 2.43 Å, Bi–S 2.7 per nm² at 2.56–2.71 Å", "structure": {"cell_A": [[4.203, 5.944, 0.0], [-8.407, 5.944, 0.0], [0.0, 0.0, 56.0]], "symbols": "Pb S Pb S Pb S Pb S Pb S Pb S Pb S Pb S Pb S Pb S Pb S Pb S Pb S Pb S Pb S Pb S Pb S Pb S Pb S Pb S Pb S Pb S Pb S Pb S Pb S Pb S Pb S Pb S Pb S Pb S Pb S Pb S Pb S O O O Bi Bi Al Al O O O O O O Bi Bi Al Al O O O O O O Bi Bi Al Al O O O O O O Bi Bi Al Al O O O O O O Bi Bi Al Al O O O O O O Bi Bi Al Al O O O O O O Bi Bi Al Al O O O O O O Bi Bi Al Al O O O O O O Bi Bi Al Al O O O O O O Bi Bi Al Al O O O O O O Bi Bi Al Al O O O O O O Bi Bi Al Al O O O O O O Bi Bi Al Al O O O O O O Bi Bi Al Al O O O", "substrate_atoms": 66, "positions_from_the_learned_potential_A": [[-4.2, 6.17, 7.09], [-4.21, 8.83, 7.17], [-2.1, 8.96, 9.01], [-2.1, 5.98, 8.94], [-4.2, 6.03, 11.32], [-4.2, 8.81, 11.34], [-2.1, 8.92, 13.34], [-2.1, 5.94, 13.34], [-4.2, 5.94, 15.44], [-4.2, 8.92, 15.44], [-2.1, 8.92, 17.54], [-2.1, 5.94, 17.54], [-4.2, 5.94, 19.64], [-4.2, 8.92, 19.64], [-2.1, 8.92, 21.74], [-2.1, 5.94, 21.74], [-4.12, 5.91, 23.87], [-4.08, 8.91, 23.77], [-2.14, 8.88, 26.05], [-2.06, 5.94, 25.9], [-4.29, 6.18, 28.0], [-4.44, 9.01, 27.81], [0.0, 0.22, 7.09], [-0.0, 2.88, 7.17], [2.1, 3.02, 9.01], [-6.3, 5.98, 8.94], [-0.0, 0.08, 11.32], [0.0, 2.87, 11.34], [2.1, 2.97, 13.34], [-6.3, 5.94, 13.34], [0.0, 0.0, 15.44], [-0.0, 2.97, 15.44], [-6.3, 8.92, 17.54], [-6.3, 5.94, 17.54], [0.0, 0.0, 19.64], [-0.0, 2.97, 19.64], [2.1, 2.97, 21.74], [-6.3, 5.94, 21.74], [4.17, 5.95, 23.78], [-0.09, 2.95, 23.7], [2.06, 2.96, 25.86], [-6.35, 5.9, 26.09], [4.14, 5.92, 27.92], [0.16, 2.79, 27.79], [0.0, 6.17, 7.09], [-0.0, 8.83, 7.17], [-2.1, 3.02, 9.01], [2.1, 5.98, 8.94], [-0.0, 6.03, 11.32], [0.0, 8.81, 11.34], [-2.1, 2.97, 13.34], [2.1, 5.94, 13.34], [-0.0, 5.94, 15.44], [-4.2, 2.97, 15.44], [-2.1, 2.97, 17.54], [2.1, 5.94, 17.54], [-0.0, 5.94, 19.64], [-4.2, 2.97, 19.64], [-2.1, 2.97, 21.74], [2.1, 5.94, 21.74], [-0.06, 5.97, 23.91], [-0.03, 8.91, 23.82], [-2.13, 2.99, 26.11], [2.11, 5.93, 26.11], [0.15, 5.48, 28.36], [-4.21, 3.15, 28.09], [0.92, 6.99, 48.91], [-1.12, 4.14, 48.82], [-0.75, 1.58, 48.25], [-3.14, 3.27, 47.89], [-0.82, 6.1, 48.05], [2.11, 6.37, 47.64], [-0.08, 3.22, 47.62], [0.97, 4.84, 47.52], [1.11, 2.26, 46.59], [1.35, 7.31, 46.32], [3.33, 5.66, 46.43], [-1.02, 3.66, 46.16], [-0.85, 6.14, 45.43], [0.93, 4.78, 44.97], [-1.15, 1.77, 44.93], [-2.08, 4.75, 45.06], [0.03, 7.74, 45.05], [-3.05, 3.24, 44.64], [1.13, 6.71, 43.76], [1.27, 2.74, 43.7], [-0.84, 4.22, 43.59], [3.26, 5.25, 43.49], [-0.91, 1.7, 42.54], [-3.3, 3.26, 42.26], [-1.2, 6.23, 42.26], [2.14, 6.22, 42.26], [0.04, 3.24, 42.26], [1.19, 4.68, 41.98], [1.16, 2.27, 41.03], [1.24, 7.16, 40.93], [3.34, 5.68, 40.84], [-0.94, 3.76, 40.74], [-0.91, 6.16, 39.8], [0.9, 4.74, 39.52], [-1.2, 1.77, 39.52], [-2.07, 4.73, 39.52], [0.04, 7.7, 39.51], [-3.01, 3.19, 39.23], [1.16, 6.73, 38.29], [1.24, 2.7, 38.19], [-0.86, 4.19, 38.1], [3.26, 5.25, 38.0], [-0.91, 1.7, 37.05], [-3.3, 3.26, 36.77], [-1.2, 6.23, 36.77], [2.14, 6.22, 36.77], [0.04, 3.24, 36.77], [1.19, 4.68, 36.49], [1.09, 2.26, 35.47], [1.25, 7.15, 35.41], [3.36, 5.71, 35.29], [-0.96, 3.77, 35.27], [-0.94, 6.2, 34.33], [0.95, 4.75, 34.1], [-1.17, 1.84, 34.04], [-2.08, 4.73, 34.01], [0.05, 7.73, 33.98], [-2.97, 3.17, 33.7], [1.07, 6.63, 32.72], [1.21, 2.72, 32.62], [-0.77, 4.32, 32.71], [3.29, 5.14, 32.3], [-1.01, 1.81, 31.46], [-2.98, 2.92, 30.41], [-1.14, 6.25, 31.43], [2.13, 6.15, 31.35], [-0.04, 3.36, 31.38], [1.27, 4.5, 30.66], [1.6, 6.84, 29.77], [-1.28, 4.12, 30.12], [-3.28, 9.96, 48.91], [-5.32, 7.11, 48.82], [-4.96, 4.55, 48.25], [-7.34, 6.24, 47.89], [-5.02, 9.07, 48.05], [-2.1, 9.34, 47.64], [-4.28, 6.19, 47.62], [-3.24, 7.81, 47.52], [-3.09, 5.23, 46.59], [-2.85, 10.28, 46.32], [-0.87, 8.64, 46.43], [-5.23, 6.63, 46.16], [-5.05, 9.11, 45.43], [-3.28, 7.75, 44.97], [-5.35, 4.74, 44.93], [-6.28, 7.73, 45.06], [-4.17, 10.71, 45.05], [-7.25, 6.21, 44.64], [-3.08, 9.69, 43.76], [-2.94, 5.72, 43.7], [-5.04, 7.19, 43.59], [-0.94, 8.22, 43.49], [-5.11, 4.68, 42.54], [-7.5, 6.23, 42.26], [-5.4, 9.2, 42.26], [-2.07, 9.19, 42.26], [-4.17, 6.22, 42.26], [-3.01, 7.65, 41.98], [-3.04, 5.25, 41.03], [-2.96, 10.14, 40.93], [-0.86, 8.65, 40.84], [-5.14, 6.73, 40.74], [-5.11, 9.13, 39.8], [-3.3, 7.71, 39.52], [-5.4, 4.74, 39.52], [-6.27, 7.7, 39.52], [-4.17, 10.68, 39.51], [-7.21, 6.16, 39.23], [-3.04, 9.7, 38.29], [-2.96, 5.68, 38.19], [-5.06, 7.16, 38.1], [-0.94, 8.22, 38.0], [-5.11, 4.68, 37.05], [-7.5, 6.23, 36.77], [-5.4, 9.2, 36.77], [-2.07, 9.19, 36.77], [-4.17, 6.22, 36.77], [-3.01, 7.65, 36.49], [-3.1, 5.25, 35.49], [-2.95, 10.16, 35.45], [-0.86, 8.66, 35.34], [-5.21, 6.74, 35.28], [-5.15, 9.17, 34.38], [-3.3, 7.74, 34.14], [-5.36, 4.73, 34.12], [-6.29, 7.76, 33.96], [-4.2, 10.68, 33.96], [-7.18, 6.14, 33.58], [-3.08, 9.62, 32.94], [-2.92, 5.65, 32.55], [-5.0, 7.3, 32.66], [-1.03, 8.18, 32.52], [-5.28, 4.77, 31.59], [-7.18, 6.15, 31.24], [-5.21, 9.14, 30.79], [-2.16, 9.19, 31.47], [-4.21, 6.3, 31.42], [-2.9, 7.55, 30.82], [-3.24, 10.14, 30.33], [-5.32, 6.77, 30.03]], "relaxed_positions_A": [[-4.2, 6.17, 7.09], [-4.21, 8.83, 7.17], [-2.1, 8.96, 9.01], [-2.1, 5.98, 8.94], [-4.2, 6.03, 11.32], [-4.2, 8.81, 11.34], [-2.1, 8.92, 13.34], [-2.1, 5.94, 13.34], [-4.2, 5.94, 15.44], [-4.2, 8.92, 15.44], [-2.1, 8.92, 17.54], [-2.1, 5.94, 17.54], [-4.2, 5.94, 19.64], [-4.2, 8.92, 19.64], [-2.1, 8.92, 21.74], [-2.1, 5.94, 21.74], [-4.11, 5.91, 23.83], [-4.11, 8.9, 23.76], [-1.95, 8.76, 25.86], [-2.08, 5.87, 25.91], [-4.22, 5.88, 27.97], [-4.15, 8.86, 27.64], [0.0, 0.22, 7.09], [-0.0, 2.88, 7.17], [2.1, 3.02, 9.01], [-6.3, 5.98, 8.94], [-0.0, 0.08, 11.32], [0.0, 2.87, 11.34], [2.1, 2.97, 13.34], [-6.3, 5.94, 13.34], [0.0, 0.0, 15.44], [0.0, 2.97, 15.44], [-6.3, 8.92, 17.54], [-6.3, 5.94, 17.54], [0.0, 0.0, 19.64], [0.0, 2.97, 19.64], [2.1, 2.97, 21.74], [-6.3, 5.94, 21.74], [4.17, 5.91, 23.77], [-0.05, 2.94, 23.76], [2.08, 2.92, 25.86], [-6.26, 5.86, 26.09], [4.24, 5.89, 27.88], [0.44, 2.72, 28.07], [0.0, 6.17, 7.09], [-0.0, 8.83, 7.17], [-2.1, 3.02, 9.01], [2.1, 5.98, 8.94], [-0.0, 6.03, 11.32], [0.0, 8.81, 11.34], [-2.1, 2.97, 13.34], [2.1, 5.94, 13.34], [0.0, 5.94, 15.44], [-4.2, 2.97, 15.44], [-2.1, 2.97, 17.54], [2.1, 5.94, 17.54], [0.0, 5.94, 19.64], [-4.2, 2.97, 19.64], [-2.1, 2.97, 21.74], [2.1, 5.94, 21.74], [-0.0, 5.87, 23.89], [0.13, 8.88, 23.88], [-2.05, 2.89, 26.1], [2.15, 5.88, 26.05], [0.07, 5.39, 28.57], [-4.21, 3.01, 27.96], [0.6, 7.15, 49.03], [-1.44, 4.3, 48.95], [-1.08, 1.74, 48.37], [-3.46, 3.43, 48.02], [-1.14, 6.27, 48.17], [1.78, 6.54, 47.77], [-0.4, 3.38, 47.74], [0.64, 5.0, 47.64], [0.79, 2.42, 46.71], [1.03, 7.47, 46.44], [3.01, 5.83, 46.55], [-1.35, 3.82, 46.28], [-1.17, 6.3, 45.56], [0.6, 4.94, 45.1], [-1.47, 1.94, 45.05], [-2.4, 4.92, 45.19], [-0.29, 7.9, 45.17], [-3.37, 3.4, 44.76], [0.8, 6.88, 43.88], [0.94, 2.91, 43.82], [-1.16, 4.38, 43.72], [2.94, 5.41, 43.61], [-1.23, 1.87, 42.66], [-3.62, 3.42, 42.38], [-1.52, 6.39, 42.38], [1.81, 6.38, 42.38], [-0.29, 3.41, 42.38], [0.87, 4.84, 42.1], [0.84, 2.44, 41.15], [0.92, 7.33, 41.05], [3.02, 5.84, 40.97], [-1.26, 3.92, 40.86], [-1.23, 6.33, 39.92], [0.58, 4.91, 39.64], [-1.52, 1.93, 39.64], [-2.39, 4.89, 39.64], [-0.29, 7.87, 39.64], [-3.33, 3.35, 39.36], [0.84, 6.9, 38.41], [0.92, 2.87, 38.31], [-1.18, 4.35, 38.22], [2.94, 5.41, 38.12], [-1.23, 1.87, 37.17], [-3.62, 3.42, 36.9], [-1.52, 6.39, 36.89], [1.81, 6.38, 36.9], [-0.29, 3.41, 36.89], [0.87, 4.84, 36.61], [0.8, 2.42, 35.67], [0.9, 7.31, 35.53], [3.04, 5.87, 35.46], [-1.24, 3.93, 35.32], [-1.29, 6.38, 34.47], [0.61, 4.9, 34.24], [-1.47, 1.98, 34.06], [-2.42, 4.9, 34.1], [-0.28, 7.9, 34.08], [-3.29, 3.33, 33.76], [0.64, 6.78, 32.69], [0.66, 2.89, 33.0], [-1.12, 4.61, 32.75], [3.04, 5.5, 32.54], [-1.35, 2.06, 31.61], [-3.14, 2.9, 30.45], [-1.45, 6.43, 31.51], [1.78, 6.1, 31.46], [-0.33, 3.55, 31.53], [0.93, 4.61, 30.85], [1.57, 6.84, 29.83], [-1.55, 4.24, 30.15], [-3.61, 10.12, 49.03], [-5.65, 7.27, 48.95], [-5.28, 4.72, 48.37], [-7.67, 6.41, 48.02], [-5.35, 9.24, 48.17], [-2.42, 9.51, 47.77], [-4.6, 6.35, 47.74], [-3.56, 7.98, 47.64], [-3.41, 5.39, 46.71], [-3.18, 10.44, 46.44], [-1.2, 8.8, 46.55], [-5.55, 6.79, 46.28], [-5.37, 9.28, 45.56], [-3.6, 7.91, 45.1], [-5.68, 4.91, 45.05], [-6.61, 7.89, 45.19], [-4.49, 10.87, 45.17], [-7.58, 6.38, 44.76], [-3.4, 9.85, 43.88], [-3.26, 5.88, 43.82], [-5.37, 7.36, 43.72], [-1.26, 8.38, 43.61], [-5.43, 4.84, 42.66], [-7.83, 6.39, 42.38], [-5.72, 9.36, 42.38], [-2.39, 9.35, 42.38], [-4.49, 6.38, 42.38], [-3.33, 7.81, 42.1], [-3.37, 5.41, 41.15], [-3.28, 10.3, 41.05], [-1.18, 8.81, 40.97], [-5.47, 6.9, 40.86], [-5.43, 9.3, 39.92], [-3.62, 7.88, 39.64], [-5.72, 4.91, 39.64], [-6.59, 7.87, 39.64], [-4.49, 10.84, 39.64], [-7.54, 6.33, 39.36], [-3.37, 9.87, 38.41], [-3.28, 5.84, 38.31], [-5.39, 7.33, 38.22], [-1.26, 8.38, 38.12], [-5.43, 4.84, 37.17], [-7.83, 6.39, 36.9], [-5.72, 9.36, 36.89], [-2.39, 9.35, 36.9], [-4.49, 6.38, 36.89], [-3.33, 7.81, 36.61], [-3.41, 5.39, 35.61], [-3.28, 10.33, 35.6], [-1.17, 8.84, 35.46], [-5.52, 6.91, 35.42], [-5.5, 9.36, 34.51], [-3.66, 7.91, 34.2], [-5.7, 4.91, 34.24], [-6.61, 7.93, 34.11], [-4.54, 10.86, 34.11], [-7.49, 6.31, 33.77], [-3.39, 9.82, 33.11], [-3.25, 5.88, 32.63], [-5.4, 7.45, 32.78], [-1.43, 8.32, 32.62], [-5.66, 4.96, 31.77], [-7.59, 6.32, 31.46], [-5.24, 8.93, 29.96], [-2.54, 9.41, 31.6], [-4.6, 6.45, 31.55], [-3.4, 7.88, 30.93], [-3.54, 10.39, 30.41], [-5.5, 6.74, 29.98]], "largest_force_eV_per_A": 0.02}, "notes_on_the_results": {"warnings": ["Spin–orbit coupling may close or invert PbS's gap, so its edges may be out by a few tenths of an eV.", "BiAlO₃'s bare levels, and so the dipole, are those of its partly filled plane, and may be far from a real surface's. So may the line-up, where the crystals hardly bond.", "The joined cell has rearranged, moving an atom of Bi in BiAlO₃ by 1.6 Å, and another search could end elsewhere.", "The comparison with measurements had no search of the whole zone, and took every spin–orbit shift from r²SCAN, so it doesn't test how the edges of PbS and BiAlO₃ are found here.", "Another pair of endings ties with the first, in this ranking or in the potential's alone, so its values could have come first."], "why_null": "Values of bare_ionisation_energy_eV, bare_electron_affinity_eV, valence_offset_eV, conduction_offset_eV, work_of_separation_J_per_m2, interface_dipole_eV, alignment and other_endings that aren't known to be sound are left out."}, "run_times": ["structure search with the learned potential PET-MAD and D3 (206 atoms): 1,409 s on 16 vCPUs (AMD EPYC).", "r²SCAN+rVV10 potentials and edges of a bulk crystal in our DFT code, 2 runs (2 to 10 atoms): 5 s each on 16 vCPUs (AMD EPYC).", "HSE06 band edges of a bulk crystal in our DFT code, 2 runs (2 to 10 atoms): 8 to 10 s each on 16 vCPUs (AMD EPYC).", "r²SCAN+rVV10 relaxation of a slab in our DFT code, 8 runs (66 to 206 atoms): 47 to 1,748 s each on 16 vCPUs (AMD EPYC, Intel Xeon).", "r²SCAN+rVV10 single point of a slab in our DFT code, 7 runs (66 to 206 atoms): 40 to 316 s each on 16 vCPUs (AMD EPYC, Intel Xeon).", "HSE06 band edges of PbS, at listed points and over the zone, in our DFT code (2 atoms): 9 s on 16 vCPUs (AMD EPYC).", "HSE06 band edges of PbS over the zone, without and with spin–orbit coupling, each started from r²SCAN, in our DFT code (2 atoms): 54 s on 16 vCPUs (Intel Xeon).", "HSE06 band edges of BiAlO₃, at listed points and over the zone, in our DFT code (10 atoms): 27 s on 16 vCPUs (AMD EPYC).", "HSE06 band edges of BiAlO₃ over the zone, without and with spin–orbit coupling, each started from r²SCAN, in our DFT code (10 atoms): 549 s on 16 vCPUs (Intel Xeon)."]}